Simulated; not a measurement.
{"material": "R-3m GeSb₂Te₄(0001) on P-3m1 CaI₂(0001)", "family": "junctions of semiconductors and insulators", "design": {"substrate": "CaI2", "film": "GeSb2Te4", "fit": 1}, "method": "One abrupt interface between two stoichiometric slabs in vacuum, at 0 K, with the film strained to the substrate. Indices are on the axes of each space group's standard setting. Each crystal was relaxed beforehand in r²SCAN+rVV10 in VASP. The learned potential PET-MAD ranked its faces and endings, and with D3 chose the arrangement, and but for magnetic metals and some other magnets set the film's thinning and inner displacements and each slab's far face, which DFT holds as they are. r²SCAN+rVV10 in our DFT code (PAW, 480 eV, dipole correction) relaxed up to 6 Å on each side of the interface, and the same atoms of each slab alone, for up to three pairs of endings. The values are those of the pair with the highest work of separation less the cost of its two cuts, which is the potential's less what the bare slabs gain in DFT. Band edges are those of the unstrained bulk crystals in HSE06, plus any spin–orbit shift, lined up by the atoms' potentials in each slab's middle, and followed to the interface along any field there. The spin–orbit shifts of GeSb₂Te₄ are HSE06's own, on that build. They're how far the whole zone's edges move, against the mean potential, when the coupling is turned on. The spin–orbit shifts of CaI₂ are from r²SCAN in VASP.", "check_against_measurements": {"summary": "The valence offsets were compared with published measurements on 103 pairs, whatever face was measured, and the conduction offsets on 40, many of them derived from measured gaps. They were 0.91 and 0.93 eV off (root mean square). Half of the valence offsets were within 0.38 eV, but 19 missed by over 1 eV, and the worst by 3.9 eV. Sorted afterwards, those with a face that is said to be made neutral by a partly filled plane, or with a warning of a field, did no better than predicting no change, and those with a gap of over 6 eV were about 1.2 eV off. The work and the dipole are unchecked. About a fifth of the library was added after this comparison: most of its magnets, ordered alloys and semimetals, every crystal of over 24 atoms, and those with Pr, Nd or a noble gas.", "properties": {"valence offset": {"bar": "missed, with a mean error in a change of 0.92 eV, against a bar of 0.35 and 1.76 for predicting no change", "least_change_taken_as_resolved": "0.95 eV"}, "conduction offset": {"bar": "missed, with a mean error in a change of 0.70 eV, against a bar of 0.35 and 1.42 for predicting no change", "least_change_taken_as_resolved": "0.95 eV"}}}, "known_limit": "Our DFT code often warns that a k-mesh, which is shifted off Γ, lacks the crystal's symmetry. For 107 bulk crystals with that warning, the HSE06 gaps were within 0.1 eV of VASP's. Its effect on the slabs is untested.", "warnings": ["GeSb₂Te₄ is a small ordered cell, which stands for a crystal whose mixed atoms are usually disordered. Its gap and band edges may differ from a random one's by a few tenths of an eV.", "Nothing tests how far the two crystals would react in time, or whether this interface could be grown. Other faces, endings or oxygen contents can give very different values."], "caution": "Some of these results are doubtful; see the notes after them.", "substrate": {"formula": "CaI2", "space_group": "P-3m1", "lattice_lengths_A": [4.473, 4.473, 6.988], "face": "(0001)", "cells_in_the_ending": 1, "outer_planes_before_relaxing": "I, Ca at 1.8 Å", "on_the_relaxed_bare_face": "each element's outermost atom lies at a depth of 0.0 Å for I and 1.8 Å for Ca", "hse06_gap_eV": 4.28, "r2scan_rvv10_gap_without_spin_orbit_coupling_eV": 3.91, "spin_orbit_coupling_included": true, "bare_ionisation_energy_eV": 6.79, "bare_electron_affinity_eV": 2.51}, "film": {"formula": "GeSb2Te4", "space_group": "R-3m", "lattice_lengths_A": [4.26, 4.26, 41.25], "face": "(0001)", "cells_in_the_ending": 1, "outer_planes_before_relaxing": "Te, Sb at 1.7 Å", "on_the_relaxed_bare_face": "each element's outermost atom lies at a depth of 0.0 Å for Te, 1.6 Å for Sb and 5.1 Å for Ge", "note": "The lattice lengths are the unstrained crystal's, and the bare levels the strained film's.", "hse06_gap_eV": 0.12, "r2scan_rvv10_gap_without_spin_orbit_coupling_eV": 0.31, "spin_orbit_coupling_included": true, "bare_ionisation_energy_eV": 4.79, "bare_electron_affinity_eV": 4.66}, "fit": "1 cell of GeSb₂Te₄(0001) on 1 of CaI₂(0001), with [11-20] along [11-20], in 17.3 Å² and 23 atoms; the film is strained by +5.0% and +5.0% in the plane and −6.5% along its normal", "values": {"valence_offset_eV": 2.18, "conduction_offset_eV": -1.97, "work_of_separation_J_per_m2": 0.21, "shortest_distance_across_A": 4.21, "interface_dipole_eV": 0.18, "alignment": "straddling (type I), with the lower conduction edge in GeSb₂Te₄ and the higher valence edge in GeSb₂Te₄"}, "standard_errors": {}, "definitions": {"valence_offset_eV": "The film's valence edge less the substrate's.", "conduction_offset_eV": "The film's conduction edge less the substrate's.", "work_of_separation_J_per_m2": "The energy to part the interface into two relaxed slabs, with the film still strained.", "shortest_distance_across_A": "The shortest distance between an atom of the substrate and one of the film.", "interface_dipole_eV": "How far joining raises the film's levels against the substrate's, from where a common vacuum level puts them."}, "search": ["the learned potential PET-MAD, with D3's dispersion, relaxed 32 placings, and has a work of separation of 0.22 J/m² for this one", "CaI₂ ends, before relaxing and in one cell of its face, in I, Ca at 1.8 Å", "GeSb₂Te₄ ends, before relaxing and in one cell of its face, in Te, Sb at 1.7 Å"], "other_endings": [], "bonding": "shortest distance across 4.21 Å (Te–I, the film's atom first); contacts within 1.17 times their covalent radii and 0.7 Å of both atoms' shortest: none", "structure": {"cell_A": [[4.473, 0.0, 0.0], [-2.236, 3.873, 0.0], [0.0, 0.0, 57.6]], "symbols": "I Ca I I Ca I I Ca I Te Sb Te Ge Te Sb Te Te Sb Te Ge Te Sb Te", "substrate_atoms": 9, "positions_from_the_learned_potential_A": [[2.23, 1.29, 6.79], [2.23, 3.87, 8.56], [-0.0, 2.58, 10.33], [2.24, 1.29, 13.8], [0.0, 0.0, 15.58], [0.0, 2.58, 17.36], [2.19, 3.85, 20.77], [-0.05, 2.56, 22.53], [2.19, 1.27, 24.3], [2.17, 3.84, 50.81], [-0.07, 2.57, 49.21], [2.17, 1.26, 47.29], [2.16, 3.86, 45.66], [-0.07, 2.55, 44.02], [2.16, 1.27, 42.13], [2.16, 3.84, 40.53], [-0.07, 2.56, 37.91], [2.16, 1.27, 36.32], [2.17, 3.84, 34.43], [-0.07, 2.57, 32.79], [2.17, 1.26, 31.18], [2.17, 3.85, 29.24], [-0.06, 2.54, 27.64]], "relaxed_positions_A": [[2.23, 1.29, 6.79], [2.23, 3.87, 8.56], [-0.0, 2.58, 10.33], [2.24, 1.29, 13.8], [0.0, 0.0, 15.58], [0.0, 2.58, 17.36], [2.19, 3.85, 20.78], [-0.04, 2.56, 22.55], [2.19, 1.27, 24.31], [2.16, 3.85, 50.8], [-0.07, 2.57, 49.21], [2.16, 1.27, 47.28], [2.16, 3.87, 45.65], [-0.08, 2.56, 44.01], [2.16, 1.28, 42.12], [2.16, 3.85, 40.53], [-0.08, 2.56, 37.91], [2.16, 1.28, 36.32], [2.16, 3.85, 34.42], [-0.08, 2.57, 32.79], [2.19, 1.24, 31.17], [2.14, 3.87, 29.25], [-0.05, 2.54, 27.64]], "largest_force_eV_per_A": 0.022}, "notes_on_the_results": {"warnings": ["Spin–orbit coupling may close or invert GeSb₂Te₄'s gap, so its edges may be out by a few tenths of an eV.", "The joined cell has rearranged, moving an atom of I in CaI₂ by 2.6 Å, and another search could end elsewhere.", "Alone, the slab of CaI₂ has rearranged, moving an atom of I by 2.6 Å, much as in the joined cell. Its bare levels are that slab's, and the work is measured against it.", "The comparison with measurements had no search of the whole zone, and took every spin–orbit shift from r²SCAN, so it doesn't test how the edges of GeSb₂Te₄ are found here."]}, "run_times": ["structure search with the learned potential PET-MAD and D3 (23 atoms): 76 s on 16 vCPUs (AMD EPYC).", "r²SCAN+rVV10 potentials and edges of a bulk crystal in our DFT code, 2 runs (3 to 7 atoms): 3 to 18 s each on 16 vCPUs (AMD EPYC, Intel Xeon).", "HSE06 band edges of a bulk crystal in our DFT code, 2 runs (3 to 7 atoms): 5 to 31 s each on 16 vCPUs (AMD EPYC).", "r²SCAN+rVV10 relaxation of a slab in our DFT code, 3 runs (9 to 23 atoms): 20 to 83 s each on 16 vCPUs (AMD EPYC, Intel Xeon).", "r²SCAN+rVV10 single point of a slab in our DFT code, 3 runs (9 to 23 atoms): 12 to 60 s each on 16 vCPUs (Intel Xeon).", "HSE06 band edges of CaI₂, at listed points and over the zone, in our DFT code (3 atoms): 13 s on 16 vCPUs (AMD EPYC).", "HSE06 band edges of GeSb₂Te₄, at listed points and over the zone, in our DFT code (7 atoms): 35 s on 16 vCPUs (Intel Xeon).", "HSE06 band edges of GeSb₂Te₄ over the zone, without and with spin–orbit coupling, each started from r²SCAN, in our DFT code (7 atoms): 131 s on 16 vCPUs (Intel Xeon)."]}